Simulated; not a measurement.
{"formula": "Pt3AlSi5", "space_group": "C2/c", "property": "plasma frequency and Fermi velocity", "method": {"name": "r²SCAN", "program": "The DFT code and BoltzTraP2 26.3.1", "known_error": "In our tests on 28 metals, its plasma frequencies missed the measured ones by 13% in the median and were mostly too high, most of all in the magnets Fe and FeSn, at 1.7 and 2.6 times the measured."}, "notes": ["BoltzTraP2 interpolated the bands from 4521 irreducible k-points. The sums over the Fermi surface are at 300 K, without spin–orbit coupling. The plasma frequency is Drude's, unscreened. All electrons are taken to have one mean free path λ, which isn't calculated. Correlations that make electrons heavier are left out."], "values": {"plasma_frequency_eV": 4.92, "rms_fermi_velocity_1e5_m_per_s": 10.1, "resistivity_times_mean_free_path_1e-16_ohm_m2": 21.4, "lowest_plasma_frequency_eV": 4.73, "highest_plasma_frequency_eV": 5.02, "resistivity_times_mean_free_path_along_best_axis_1e-16_ohm_m2": 20.7, "resistivity_times_mean_free_path_along_worst_axis_1e-16_ohm_m2": 23.1}, "structure": {"cell": {"a": 12.958, "b": 5.738, "c": 8.164, "beta": 108.77}, "sites": [["Pt", "4a", 0, 0, 0], ["Pt", "8f", 0.17, 0.4902, 0.3354], ["Al", "4e", 0, 0.7419, 0.25], ["Si", "4e", 0, 0.2466, 0.25], ["Si", "8f", 0.1637, 0.2541, 0.586], ["Si", "8f", 0.166, 0.2481, 0.0796]], "relaxed_in": "r²SCAN", "starting_structure": "a guess, made by putting other elements into another crystal's structure, and relaxing or resizing it with learned potentials"}, "ground_state": {"method": "r²SCAN", "program": "dft", "energy_above_hull_meV_per_atom": 0, "magnetic_order": "none"}, "notes_on_the_results": {"notes": ["The plasma frequency is 5.02 eV at 6° from [10−1], 5.00 along b and 4.73 at 20° from the normal to the ab plane, with a root mean square of 4.92. On their own k-mesh, these sums have 0.14 states per eV and atom at the Fermi level.", "The resistivity times λ is 23.1 × 10⁻¹⁶ Ω m² at 20° from the normal to the ab plane and 20.7 across that direction, with a harmonic mean of 21.4."]}, "run_times": {"this_property": ["r²SCAN single point with band energies, 13 runs (18 atoms, 200 k-points): from 14 s (bands at 85 k-points) to 59 s (bands at 1,130 k-points) on 16 vCPUs (AMD EPYC), summing to 7.3 min.", "BoltzTraP2, band interpolation and Boltzmann transport, 4 runs (18 atoms, 6 bands): from 8 s (85 irreducible k-points) to 19 s (1,513 irreducible k-points) on 4 vCPUs (AMD EPYC), summing to 44 s.", "BoltzTraP2, band interpolation and Boltzmann transport (18 atoms, 6 bands, 4,521 irreducible k-points): 59 s on 32 vCPUs (Intel Xeon).", "Together these used 2.5 vCPU-hours."]}}